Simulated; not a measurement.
{"material": "P6₃/mmc Ho(10-10) on P4₃2₁2 SiO₂(101)", "family": "metals on semiconductors and insulators", "design": {"substrate": "SiO2 P4_32_12", "film": "Ho", "fit": 1}, "method": "One abrupt interface between two stoichiometric slabs in vacuum, at 0 K, with the film strained to the substrate. Indices are on the axes of each space group's standard setting. Each crystal was relaxed beforehand in r²SCAN+rVV10 in VASP. The learned potential PET-MAD ranked its faces and endings, and with D3 chose the arrangement, and but for magnetic metals and some other magnets set the film's thinning and inner displacements and each slab's far face, which DFT holds as they are. r²SCAN+rVV10 in our DFT code (PAW, 480 eV, dipole correction) relaxed up to 6 Å on each side of the interface, and the same atoms of each slab alone, for up to three pairs of endings. The values are those of the pair with the highest work of separation less the cost of its two cuts, which is the potential's less what the bare slabs gain in DFT. That pair's bare substrate is then looked up in a table, made once beforehand, of the slabs that this library's calculations relaxed for the same cut of that face. The lowest in the same cell and on the same k-mesh is taken, unless one on another mesh, or in a smaller cell that tiles this one, is clearly lower. Any with more paired anions is passed over. The table's slab is run as it stands, in this cell and on this k-mesh, and here it's 0.29 J/m² lower than the search's own. So the work of separation, the substrate's bare levels and the dipole are that slab's. The bare film is the search's own, and may not be its lowest. The field that carries the joined cell's band edges to the interface is still fitted with the search's own slab. Band edges are those of the unstrained bulk crystals in HSE06, plus any spin–orbit shift, lined up by the atoms' potentials in each slab's middle, and followed to the interface along any field there.", "check_against_measurements": {"summary": "The barriers were compared with published measurements on 249 pairs, whatever face was measured and with a pair's two barriers related by its measured gap, and were 0.45 eV off for electrons and 0.53 for holes (root mean square), with the largest misses on wide gaps. Their differences between two substrates under one metal beat predicting none, though for electrons only narrowly without the gaps of over 5 eV, but those between two metals on one substrate didn't: they were 0.44 eV off against 0.38, though 70% of those measured at 0.2 eV or more had the right sign. The works were compared with those of 62 pairs, mostly from liquid drops on ceramics or glass and then raised by 28% (the median by which the solid metals' calculated surface energies exceed their liquids' measured surface tensions), and were 0.76 J/m² too high on average, most of all on nitrides, SiC and diamond, and their differences were worse than predicting none (1.04 against 0.54 J/m²). The dipole is unchecked. Where two metals' barriers were calculated to differ by 0.65 eV or more, the measured difference was typically a third of that, so a ranking of metals is the calculation's, and may not hold in real contacts. The 25 electron barriers that were calculated at 0.6 eV or less, with 1.5 eV or more for holes, were 0.5 eV too low on average. About a fifth of the library was added after this comparison: most of its magnets, ordered alloys and semimetals, every crystal of over 24 atoms, and those with Pr, Nd or a noble gas. Eleven electron barriers with those metals, seven of them Cr's, were then 0.77 eV off, or 0.43 without Cr on BN, which was 2.2 eV too low. Three more were stopped unfinished.", "properties": {"electron barrier": {"bar": "missed, with an error in a change of substrate of 0.63 eV, against a bar of 0.40 and 1.31 for predicting no change", "least_change_taken_as_resolved": "0.65 eV"}, "hole barrier": {"bar": "missed, with an error in a change of substrate of 0.80 eV, against a bar of 0.40 and 1.71 for predicting no change", "least_change_taken_as_resolved": "0.8 eV"}}, "failed": {"a barrier's change between two metals on one substrate": "an error of 0.44 eV, against a bar of 0.40 and 0.38 for predicting no change", "work of separation": "an error in a change of 1.04 J/m², against a bar of 0.45 and 0.54 for predicting no change"}}, "known_limit": "Against measurements of liquid metals on crystals with a gap, this method's works of separation did worse than predicting no change. They are those of ideal, clean faces, and can be many times the measured ones, above all on diamond, SiC and nitrides. Where our DFT code holds a lanthanide's 4f shell in the core, it uses pslibrary's PAW files with an added f projector. That projector was set by agreement with VASP, so a repeat in VASP isn't wholly independent.", "warnings": ["The 4f electrons of Ho are held in the core, as for a trivalent atom, by pslibrary's PAW files with an added f projector that was set by agreement with VASP.", "Only those faces of SiO₂ that have small cells were tried, so it may have one of lower energy.", "This form of SiO₂ is keatite, and not cristobalite.", "Nothing tests how far the two crystals would react in time, or whether this interface could be grown. Other faces, endings or oxygen contents can give very different values."], "caution": "Some of these results are doubtful; see the notes after them.", "substrate": {"formula": "SiO2", "space_group": "P4_32_12", "lattice_lengths_A": [7.518, 7.518, 8.595], "face": "(101)", "cells_in_the_ending": 1, "outer_planes_before_relaxing": "SiO₂, O₂ at 0.5 Å, Si₃O₃ at 0.9 Å, O₂ at 1.7 Å", "on_the_relaxed_bare_face": "each element's outermost atom lies at a depth of 0.0 Å for O and 0.9 Å for Si", "hse06_gap_eV": 7.59, "r2scan_rvv10_gap_without_spin_orbit_coupling_eV": 6.26, "spin_orbit_coupling_included": false, "bare_ionisation_energy_eV": 9.54, "bare_electron_affinity_eV": 1.95}, "film": {"formula": "Ho", "space_group": "P6_3/mmc", "lattice_lengths_A": [3.595, 3.595, 5.544], "face": "(10-10)", "cells_in_the_ending": 1, "outer_planes_before_relaxing": "Ho, Ho at 1.0 Å", "note": "The lattice lengths are the unstrained crystal's, and the bare levels the strained film's.", "bare_work_function_eV": 3.47}, "fit": "4 cells of Ho(10-10) on 1 of SiO₂(101), with [1-210] along [010], in 85.8 Å² and 176 atoms; the film is strained by +4.6% and +3.0% in the plane and −2.7% along its normal", "values": {"electron_barrier_eV": 2.14, "hole_barrier_eV": 5.45, "work_of_separation_J_per_m2": 2.57, "shortest_distance_across_A": 2.06, "interface_dipole_eV": -0.62}, "standard_errors": {}, "definitions": {"electron_barrier_eV": "The substrate's conduction edge less the Fermi level.", "hole_barrier_eV": "The Fermi level less the substrate's valence edge.", "work_of_separation_J_per_m2": "The energy to part the interface into two relaxed slabs, with the film still strained.", "shortest_distance_across_A": "The shortest distance between an atom of the substrate and one of the film.", "interface_dipole_eV": "How far joining raises the film's levels against the substrate's, from where a common vacuum level puts them."}, "search": ["the learned potential PET-MAD, with D3's dispersion, relaxed 32 placings, and has a work of separation of 2.88 J/m² for this one, against its own bare slabs", "SiO₂ ends, before relaxing and in one cell of its face, in SiO₂, O₂ at 0.5 Å, Si₃O₃ at 0.9 Å, O₂ at 1.7 Å", "Ho ends, before relaxing and in one cell of its face, in Ho, Ho at 1.0 Å", "the potential has no spin, and was given Y in place of Ho"], "other_endings": [], "bonding": "shortest distance across 2.06 Å (Ho–O, the film's atom first); contacts within 1.17 times their covalent radii and 0.7 Å of both atoms' shortest: Ho–O 9.3 per nm² at 2.06–2.88 Å, Ho–Si 4.7 per nm² at 2.96–3.08 Å", "structure": {"cell_A": [[7.518, 0.0, 0.0], [0.0, 11.419, 0.0], [0.0, 0.0, 48.0]], "symbols": "Si O O O O O Si O Si O Si O O O O Si O Si Si O Si O O O O Si O Si O Si O O O O O Si Si O O O O O Si O Si O Si O O O O Si O Si Si O Si O O O O Si O Si O Si O O O O O Si Si O O O O O Si O Si O Si O O O O Si O Si Si O Si O O O O Si O Si O Si O O O O O Si Si O O O O O Si O Si O Si O O O O Si O Si Si O Si O O O O Si O Si O Si O O O O O Si Ho Ho Ho Ho Ho Ho Ho Ho Ho Ho Ho Ho Ho Ho Ho Ho Ho Ho Ho Ho Ho Ho Ho Ho Ho Ho Ho Ho Ho Ho Ho Ho", "substrate_atoms": 144, "positions_from_the_learned_potential_A": [[5.94, 5.52, 8.19], [4.08, 2.35, 8.24], [7.36, 4.93, 7.75], [4.8, 4.95, 7.21], [0.72, 2.55, 8.09], [2.49, 4.57, 8.2], [0.65, 1.1, 8.65], [6.12, 7.07, 8.5], [3.98, 3.88, 8.17], [2.8, 8.74, 8.19], [1.0, 4.13, 8.51], [1.96, 0.38, 9.05], [6.76, 0.43, 8.71], [6.47, 9.44, 9.67], [4.43, 11.13, 9.79], [6.85, 7.88, 9.75], [5.06, 4.58, 9.53], [2.39, 8.38, 9.65], [6.0, 10.95, 9.9], [0.72, 4.33, 10.05], [2.89, 11.15, 10.27], [0.91, 7.64, 9.83], [2.28, 9.73, 10.64], [3.45, 7.43, 10.51], [6.14, 7.19, 11.02], [4.95, 4.21, 11.22], [6.56, 0.23, 11.25], [0.46, 4.17, 11.62], [2.7, 0.74, 11.51], [4.6, 7.08, 11.56], [6.41, 3.81, 11.75], [4.38, 5.52, 11.95], [1.31, 2.9, 12.11], [3.93, 3.03, 11.57], [0.86, 5.54, 12.31], [2.74, 2.15, 12.27], [6.62, 11.34, 12.86], [4.64, 7.94, 12.89], [0.44, 10.48, 13.11], [5.31, 10.48, 13.22], [0.94, 7.96, 13.48], [2.87, 9.75, 13.67], [0.9, 6.37, 13.7], [6.64, 1.25, 13.75], [4.4, 9.27, 13.77], [2.82, 1.84, 13.84], [1.32, 9.45, 13.96], [2.21, 5.9, 14.51], [7.08, 6.01, 14.52], [6.49, 3.5, 15.03], [4.65, 5.35, 15.17], [6.88, 1.94, 15.18], [4.78, 8.91, 15.29], [2.44, 2.11, 15.38], [6.2, 5.03, 15.43], [1.02, 9.64, 15.53], [3.12, 5.19, 15.63], [0.89, 1.78, 15.64], [2.73, 3.64, 15.79], [3.32, 1.13, 16.3], [5.97, 1.24, 16.31], [5.08, 9.1, 16.86], [6.58, 5.3, 16.97], [0.64, 9.28, 17.05], [2.88, 5.88, 17.06], [4.66, 0.76, 17.11], [6.63, 8.8, 17.15], [4.7, 10.59, 17.33], [1.55, 8.07, 17.6], [4.2, 8.07, 17.71], [0.88, 10.61, 17.92], [2.86, 7.21, 17.96], [6.62, 4.87, 18.51], [4.64, 1.47, 18.55], [0.44, 4.01, 18.77], [5.31, 4.01, 18.88], [0.94, 1.49, 19.14], [2.87, 3.28, 19.33], [0.9, 11.32, 19.36], [6.64, 6.2, 19.41], [4.4, 2.8, 19.43], [2.82, 6.79, 19.5], [1.32, 2.98, 19.61], [2.21, 10.84, 20.16], [7.08, 10.95, 20.18], [6.49, 8.45, 20.68], [4.65, 10.3, 20.83], [6.88, 6.89, 20.84], [4.78, 2.44, 20.94], [2.44, 7.06, 21.04], [6.2, 9.98, 21.09], [1.02, 3.17, 21.19], [3.12, 10.14, 21.29], [0.89, 6.73, 21.3], [2.73, 8.59, 21.45], [3.32, 6.08, 21.95], [5.97, 6.19, 21.97], [5.08, 2.63, 22.52], [6.58, 10.24, 22.63], [0.64, 2.81, 22.7], [2.88, 10.83, 22.72], [4.66, 5.71, 22.77], [6.63, 2.34, 22.8], [4.7, 4.13, 22.99], [1.55, 1.6, 23.25], [4.2, 1.6, 23.36], [0.88, 4.14, 23.58], [2.86, 0.74, 23.62], [6.58, 9.61, 24.08], [4.64, 6.38, 24.25], [0.2, 8.46, 24.07], [5.12, 8.99, 24.38], [0.87, 6.17, 25.18], [2.71, 8.07, 24.86], [0.97, 4.57, 25.12], [6.9, 10.72, 25.2], [4.28, 7.76, 24.97], [2.81, 0.33, 25.18], [1.16, 7.75, 25.13], [2.39, 4.11, 25.76], [7.3, 3.91, 25.97], [6.35, 1.49, 26.51], [4.8, 3.6, 26.59], [6.99, 0.01, 26.63], [4.71, 7.56, 26.54], [2.54, 0.44, 26.75], [6.3, 3.06, 26.9], [0.76, 8.39, 26.57], [3.25, 3.47, 26.94], [1.01, 0.07, 27.12], [2.82, 1.95, 27.29], [3.54, 10.86, 27.54], [6.16, 10.58, 27.77], [5.04, 7.55, 28.08], [6.65, 3.25, 28.45], [0.7, 7.77, 28.04], [2.93, 4.21, 28.4], [4.75, 10.71, 28.66], [6.64, 7.43, 28.43], [4.59, 8.93, 28.88], [1.66, 6.48, 28.12], [4.29, 6.37, 28.89], [1.08, 8.83, 29.2], [2.72, 5.73, 29.18], [6.62, 6.12, 40.79], [4.74, 8.97, 39.8], [0.99, 6.12, 37.8], [6.63, 8.97, 36.81], [6.61, 6.1, 34.63], [4.76, 8.93, 33.57], [1.05, 6.07, 31.65], [6.7, 9.07, 30.45], [6.62, 0.41, 40.79], [4.74, 3.26, 39.8], [0.99, 0.41, 37.8], [6.63, 3.26, 36.81], [6.62, 0.41, 34.67], [4.72, 3.28, 33.55], [0.99, 0.46, 31.79], [6.65, 3.21, 30.51], [2.86, 6.12, 40.79], [0.98, 8.97, 39.8], [4.75, 6.12, 37.8], [2.87, 8.97, 36.81], [2.86, 6.1, 34.64], [0.98, 8.97, 33.62], [4.63, 6.1, 31.47], [2.83, 9.09, 30.53], [2.86, 0.41, 40.79], [0.98, 3.26, 39.8], [4.75, 0.41, 37.8], [2.87, 3.26, 36.81], [2.87, 0.41, 34.66], [1.0, 3.28, 33.63], [4.74, 0.41, 31.56], [2.8, 3.16, 30.47]], "relaxed_positions_A": [[5.94, 5.52, 8.19], [4.08, 2.35, 8.24], [7.36, 4.93, 7.75], [4.8, 4.95, 7.21], [0.72, 2.55, 8.09], [2.49, 4.57, 8.2], [0.65, 1.1, 8.65], [6.12, 7.07, 8.5], [3.98, 3.88, 8.17], [2.8, 8.74, 8.19], [1.0, 4.13, 8.51], [1.96, 0.38, 9.05], [6.76, 0.43, 8.71], [6.47, 9.44, 9.67], [4.43, 11.13, 9.79], [6.85, 7.88, 9.75], [5.06, 4.58, 9.53], [2.39, 8.38, 9.65], [6.0, 10.95, 9.9], [0.72, 4.33, 10.05], [2.89, 11.15, 10.27], [0.91, 7.64, 9.83], [2.28, 9.73, 10.64], [3.45, 7.43, 10.51], [6.14, 7.19, 11.02], [4.95, 4.21, 11.22], [6.56, 0.23, 11.25], [0.46, 4.17, 11.62], [2.7, 0.74, 11.51], [4.6, 7.08, 11.56], [6.41, 3.81, 11.75], [4.38, 5.52, 11.95], [1.31, 2.9, 12.11], [3.93, 3.03, 11.57], [0.86, 5.54, 12.31], [2.74, 2.15, 12.27], [6.62, 11.34, 12.86], [4.64, 7.94, 12.89], [0.44, 10.48, 13.11], [5.31, 10.48, 13.22], [0.94, 7.96, 13.48], [2.87, 9.75, 13.67], [0.9, 6.37, 13.7], [6.64, 1.25, 13.75], [4.4, 9.27, 13.77], [2.82, 1.84, 13.84], [1.32, 9.45, 13.96], [2.21, 5.9, 14.51], [7.08, 6.01, 14.52], [6.49, 3.5, 15.03], [4.65, 5.35, 15.17], [6.88, 1.94, 15.18], [4.78, 8.91, 15.29], [2.44, 2.11, 15.38], [6.2, 5.03, 15.43], [1.02, 9.64, 15.53], [3.12, 5.19, 15.63], [0.89, 1.78, 15.64], [2.73, 3.64, 15.79], [3.32, 1.13, 16.3], [5.97, 1.24, 16.31], [5.08, 9.1, 16.86], [6.58, 5.3, 16.97], [0.64, 9.28, 17.05], [2.88, 5.88, 17.06], [4.66, 0.76, 17.11], [6.63, 8.8, 17.15], [4.7, 10.59, 17.33], [1.55, 8.07, 17.6], [4.2, 8.07, 17.71], [0.88, 10.61, 17.92], [2.86, 7.21, 17.96], [6.62, 4.87, 18.51], [4.64, 1.47, 18.55], [0.44, 4.01, 18.77], [5.31, 4.01, 18.88], [0.94, 1.49, 19.14], [2.87, 3.28, 19.33], [0.9, 11.32, 19.36], [6.64, 6.2, 19.41], [4.4, 2.8, 19.43], [2.82, 6.79, 19.5], [1.32, 2.98, 19.61], [2.21, 10.84, 20.16], [7.08, 10.95, 20.18], [6.49, 8.45, 20.68], [4.65, 10.3, 20.83], [6.88, 6.89, 20.84], [4.78, 2.44, 20.94], [2.44, 7.06, 21.04], [6.2, 9.98, 21.09], [1.02, 3.17, 21.19], [3.12, 10.14, 21.29], [0.89, 6.73, 21.3], [2.73, 8.59, 21.45], [3.32, 6.08, 21.95], [5.97, 6.19, 21.97], [5.08, 2.63, 22.52], [6.58, 10.24, 22.63], [0.64, 2.81, 22.7], [2.88, 10.83, 22.72], [4.66, 5.71, 22.77], [6.63, 2.34, 22.8], [4.7, 4.13, 22.99], [1.55, 1.6, 23.25], [4.2, 1.6, 23.36], [0.88, 4.14, 23.58], [2.86, 0.74, 23.62], [6.62, 9.65, 24.11], [4.64, 6.4, 24.22], [0.28, 8.54, 24.07], [5.18, 8.98, 24.44], [0.88, 6.22, 25.11], [2.76, 8.1, 24.94], [0.96, 4.61, 25.12], [6.92, 10.81, 25.17], [4.33, 7.75, 25.02], [2.79, 0.33, 25.17], [1.2, 7.78, 25.16], [2.38, 4.17, 25.76], [7.28, 3.99, 25.97], [6.39, 1.55, 26.51], [4.79, 3.63, 26.58], [6.99, 0.06, 26.64], [4.79, 7.46, 26.54], [2.55, 0.46, 26.75], [6.3, 3.12, 26.93], [0.73, 8.38, 26.59], [3.24, 3.51, 26.95], [1.02, 0.09, 27.12], [2.8, 1.99, 27.25], [3.58, 10.92, 27.51], [6.15, 10.6, 27.72], [5.06, 7.54, 28.1], [6.64, 3.34, 28.47], [0.71, 7.79, 28.08], [2.92, 4.22, 28.4], [4.76, 10.69, 28.66], [6.65, 7.44, 28.49], [4.51, 8.92, 28.78], [1.71, 6.51, 28.1], [4.31, 6.35, 28.92], [1.09, 8.86, 29.21], [2.71, 5.74, 29.19], [6.65, 6.04, 40.57], [4.78, 8.9, 39.58], [1.02, 6.05, 37.58], [6.66, 8.9, 36.6], [6.65, 6.03, 34.46], [4.79, 8.86, 33.53], [1.15, 5.98, 31.69], [6.77, 9.03, 30.56], [6.65, 0.33, 40.57], [4.78, 3.19, 39.58], [1.02, 0.34, 37.58], [6.66, 3.19, 36.6], [6.65, 0.34, 34.51], [4.72, 3.24, 33.46], [1.04, 0.37, 31.73], [6.67, 3.16, 30.52], [2.89, 6.04, 40.57], [1.02, 8.9, 39.58], [4.78, 6.05, 37.58], [2.9, 8.9, 36.6], [2.91, 6.03, 34.55], [1.05, 8.91, 33.58], [4.64, 6.05, 31.45], [2.85, 9.04, 30.55], [2.89, 0.33, 40.57], [1.02, 3.19, 39.58], [4.78, 0.34, 37.58], [2.9, 3.19, 36.6], [2.91, 0.34, 34.54], [1.05, 3.18, 33.56], [4.75, 0.32, 31.55], [2.82, 3.06, 30.44]], "largest_force_eV_per_A": 0.037}, "notes_on_the_results": {"warnings": ["Alone, the slab of SiO₂ has states deep in its gap, as a face that isn't fully reconstructed does. Its bare levels, the dipole and the work may therefore be far from a real surface's, and so may the line-up where the crystals hardly bond.", "Alone, the slab of SiO₂ has rearranged, moving an atom of O by 2.7 Å. Its bare levels are that slab's, and the work is measured against it.", "The method joins the film to the table's slab again only where under 0.5 J/m² of work is left, so this joined cell is the search's own, and may not be the lowest. A lower one would have a higher work, and could have another line-up and dipole.", "The comparison with measurements had each search's own bare slabs and joined cell, so it doesn't test a work that is found this way."]}, "run_times": ["structure search with the learned potential PET-MAD and D3 (176 atoms): 594 s on 16 vCPUs (AMD EPYC).", "r²SCAN+rVV10 potentials and edges of a bulk crystal in our DFT code (36 atoms): 17 s on 16 vCPUs (Intel Xeon).", "HSE06 band edges of a bulk crystal in our DFT code (36 atoms): 9 s on 60 vCPUs (AMD EPYC).", "r²SCAN+rVV10 relaxation of a slab in our DFT code, 3 runs (32 to 176 atoms): 60 to 431 s each on 16 vCPUs (AMD EPYC, Intel Xeon).", "r²SCAN+rVV10 single point of a slab in our DFT code, 3 runs (32 to 176 atoms): 30 to 852 s each on 16 vCPUs (Intel Xeon).", "r²SCAN+rVV10 single point of the table's slab in our DFT code (144 atoms): 133 s on 16 vCPUs (AMD EPYC).", "HSE06 band edges of SiO₂, at listed points and over the zone, in our DFT code (36 atoms): 16 s on 16 vCPUs (AMD EPYC)."]}